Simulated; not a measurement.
{"material": "Fm-3m Ir(100) on F-43m HfPdSn(100)", "family": "metals on semiconductors and insulators", "design": {"substrate": "HfPdSn", "film": "Ir", "fit": 1}, "method": "One abrupt interface between two stoichiometric slabs in vacuum, at 0 K, with the film strained to the substrate. Indices are on the axes of each space group's standard setting. Each crystal was relaxed beforehand in r²SCAN+rVV10 in VASP. The learned potential PET-MAD ranked its faces and endings, and with D3 chose the arrangement, and but for magnetic metals and some other magnets set the film's thinning and inner displacements and each slab's far face, which DFT holds as they are. r²SCAN+rVV10 in our DFT code (PAW, 480 eV, dipole correction) relaxed up to 6 Å on each side of the interface, and the same atoms of each slab alone, for up to three pairs of endings. The values are those of the pair with the highest work of separation less the cost of its two cuts, which is the potential's less what the bare slabs gain in DFT. Band edges are those of the unstrained bulk crystals in HSE06, plus any spin–orbit shift from r²SCAN in VASP, lined up by the atoms' potentials in each slab's middle, and followed to the interface along any field there.", "check_against_measurements": {"summary": "The barriers were compared with published measurements on 249 pairs, whatever face was measured and with a pair's two barriers related by its measured gap, and were 0.45 eV off for electrons and 0.53 for holes (root mean square), with the largest misses on wide gaps. Their differences between two substrates under one metal beat predicting none, though for electrons only narrowly without the gaps of over 5 eV, but those between two metals on one substrate didn't: they were 0.44 eV off against 0.38, though 70% of those measured at 0.2 eV or more had the right sign. The works were compared with those of 62 pairs, mostly from liquid drops on ceramics or glass and then raised by 28% (the median by which the solid metals' calculated surface energies exceed their liquids' measured surface tensions), and were 0.76 J/m² too high on average, most of all on nitrides, SiC and diamond, and their differences were worse than predicting none (1.04 against 0.54 J/m²). The dipole is unchecked. Where two metals' barriers were calculated to differ by 0.65 eV or more, the measured difference was typically a third of that, so a ranking of metals is the calculation's, and may not hold in real contacts. The 25 electron barriers that were calculated at 0.6 eV or less, with 1.5 eV or more for holes, were 0.5 eV too low on average. About a fifth of the library was added after this comparison: most of its magnets, ordered alloys and semimetals, every crystal of over 24 atoms, and those with Pr, Nd or a noble gas. Eleven electron barriers with those metals, seven of them Cr's, were then 0.77 eV off, or 0.43 without Cr on BN, which was 2.2 eV too low. Three more were stopped unfinished.", "properties": {"electron barrier": {"bar": "missed, with an error in a change of substrate of 0.63 eV, against a bar of 0.40 and 1.31 for predicting no change", "least_change_taken_as_resolved": "0.65 eV"}, "hole barrier": {"bar": "missed, with an error in a change of substrate of 0.80 eV, against a bar of 0.40 and 1.71 for predicting no change", "least_change_taken_as_resolved": "0.8 eV"}}, "failed": {"a barrier's change between two metals on one substrate": "an error of 0.44 eV, against a bar of 0.40 and 0.38 for predicting no change", "work of separation": "an error in a change of 1.04 J/m², against a bar of 0.45 and 0.54 for predicting no change"}}, "known_limit": "Against measurements of liquid metals on crystals with a gap, this method's works of separation did worse than predicting no change. They are those of ideal, clean faces, and can be many times the measured ones, above all on diamond, SiC and nitrides. Our DFT code often warns that a k-mesh, which is shifted off Γ, lacks the crystal's symmetry. For 107 bulk crystals with that warning, the HSE06 gaps were within 0.1 eV of VASP's. Its effect on the slabs is untested.", "warnings": ["Nothing tests how far the two crystals would react in time, or whether this interface could be grown. Other faces, endings or oxygen contents can give very different values."], "caution": "Some of these results are doubtful; see the notes after them.", "substrate": {"formula": "HfPdSn", "space_group": "F-43m", "lattice_lengths_A": [6.301, 6.301, 6.301], "face": "(100)", "cells_in_the_ending": 2, "outer_planes_before_relaxing": "Pd, Hf₂Sn₂ at 1.6 Å", "on_the_relaxed_bare_face": "each element's outermost atom lies at a depth of 0.0 Å for Pd, 1.2 Å for Sn and 1.4 Å for Hf", "hse06_gap_eV": 0.58, "r2scan_rvv10_gap_without_spin_orbit_coupling_eV": 0.48, "spin_orbit_coupling_included": true, "bare_ionisation_energy_eV": 4.43, "bare_electron_affinity_eV": 3.85}, "film": {"formula": "Ir", "space_group": "Fm-3m", "lattice_lengths_A": [3.833, 3.833, 3.833], "face": "(100)", "cells_in_the_ending": 1, "outer_planes_before_relaxing": "Ir, Ir at 1.9 Å", "note": "The lattice lengths are the unstrained crystal's, and the bare levels the strained film's.", "bare_work_function_eV": 5.7}, "fit": "5 cells of Ir(100) on 2 of HfPdSn(100), with [031] along [001], in 39.7 Å² and 77 atoms; the film is strained by +4.0% and +4.0% in the plane and −2.8% along its normal", "values": {"electron_barrier_eV": 0.46, "hole_barrier_eV": 0.13, "work_of_separation_J_per_m2": 4.42, "shortest_distance_across_A": 2.6, "interface_dipole_eV": 1.39}, "standard_errors": {}, "definitions": {"electron_barrier_eV": "The substrate's conduction edge less the Fermi level.", "hole_barrier_eV": "The Fermi level less the substrate's valence edge.", "work_of_separation_J_per_m2": "The energy to part the interface into two relaxed slabs, with the film still strained.", "shortest_distance_across_A": "The shortest distance between an atom of the substrate and one of the film.", "interface_dipole_eV": "How far joining raises the film's levels against the substrate's, from where a common vacuum level puts them."}, "search": ["the learned potential PET-MAD, with D3's dispersion, relaxed 32 placings, and has a work of separation of 4.43 J/m² for this one", "HfPdSn(100) is made neutral by a partly filled outer plane, and ends, before relaxing and in 2 cells of its face, in Pd, Hf₂Sn₂ at 1.6 Å"], "other_endings": [], "bonding": "shortest distance across 2.60 Å (Ir–Pd, the film's atom first); contacts within 1.17 times their covalent radii and 0.7 Å of both atoms' shortest: Ir–Pd 10.1 per nm² at 2.60–2.64 Å, Ir–Hf 10.1 per nm² at 2.71–2.74 Å, Ir–Sn 10.1 per nm² at 2.79–2.85 Å", "structure": {"cell_A": [[4.456, 4.456, 0.0], [-4.456, 4.456, 0.0], [0.0, 0.0, 48.0]], "symbols": "Pd Hf Sn Hf Sn Pd Pd Hf Sn Hf Sn Pd Pd Hf Sn Hf Sn Pd Pd Hf Sn Hf Sn Pd Pd Hf Sn Hf Sn Pd Pd Hf Sn Hf Sn Pd Pd Hf Sn Hf Sn Pd Ir Ir Ir Ir Ir Ir Ir Ir Ir Ir Ir Ir Ir Ir Ir Ir Ir Ir Ir Ir Ir Ir Ir Ir Ir Ir Ir Ir Ir Ir Ir Ir Ir Ir Ir", "substrate_atoms": 42, "positions_from_the_learned_potential_A": [[-2.22, 4.45, 7.15], [4.44, 4.46, 8.52], [2.23, 6.5, 8.3], [0.01, 4.46, 8.52], [2.23, 2.4, 8.3], [0.0, 6.68, 10.04], [0.0, 2.23, 10.04], [2.23, 2.23, 11.59], [-0.0, 4.46, 11.61], [2.23, 6.68, 11.59], [-4.45, 4.46, 11.61], [-2.23, 4.46, 13.16], [2.23, 4.46, 13.16], [0.0, 0.0, 14.74], [-2.23, 2.23, 14.74], [0.0, 4.46, 14.74], [2.23, 2.23, 14.74], [0.0, 6.68, 16.31], [0.0, 2.23, 16.31], [2.23, 2.23, 17.89], [-0.0, 4.46, 17.89], [2.23, 6.68, 17.89], [4.46, 4.46, 17.89], [-2.23, 4.46, 19.46], [2.23, 4.46, 19.46], [0.0, 0.0, 21.04], [-2.23, 2.23, 21.04], [0.0, 4.46, 21.04], [2.23, 2.23, 21.04], [-0.0, 6.68, 22.62], [-0.0, 2.23, 22.62], [-2.22, 6.68, 24.18], [-0.0, 4.45, 24.2], [-2.23, 2.23, 24.18], [-4.45, 4.46, 24.2], [-2.23, 4.46, 25.75], [2.23, 4.46, 25.72], [-0.05, 8.75, 27.46], [2.11, 6.71, 27.3], [0.05, 4.62, 27.45], [-2.1, 6.66, 27.3], [0.0, 2.23, 28.3], [2.68, 5.79, 40.85], [3.57, 4.01, 39.11], [2.68, 5.79, 37.23], [3.57, 4.01, 35.35], [2.7, 5.77, 33.49], [3.62, 3.98, 31.64], [2.61, 5.7, 29.85], [-3.56, 4.9, 40.85], [-2.67, 3.12, 39.11], [-3.56, 4.9, 37.23], [-2.67, 3.12, 35.35], [-3.52, 4.92, 33.47], [-2.74, 3.02, 31.6], [-3.52, 4.81, 29.91], [1.79, 3.12, 40.85], [-1.78, 5.79, 39.11], [1.79, 3.12, 37.23], [-1.78, 5.79, 35.35], [1.77, 3.14, 33.49], [-1.71, 5.89, 31.6], [1.85, 3.21, 29.85], [0.01, 6.68, 40.85], [0.9, 4.9, 39.11], [0.0, 6.69, 37.23], [0.89, 4.9, 35.35], [0.0, 6.68, 33.51], [0.84, 4.93, 31.64], [0.0, 6.68, 29.22], [-0.88, 4.01, 40.85], [0.0, 2.23, 39.11], [-0.89, 4.01, 37.23], [0.0, 2.23, 35.35], [-0.93, 3.99, 33.47], [0.0, 2.23, 31.59], [-0.93, 4.1, 29.91]], "relaxed_positions_A": [[-2.22, 4.45, 7.15], [4.44, 4.46, 8.52], [2.23, 6.5, 8.3], [0.01, 4.46, 8.52], [2.23, 2.4, 8.3], [0.0, 6.68, 10.04], [0.0, 2.23, 10.04], [2.23, 2.23, 11.59], [-0.0, 4.46, 11.61], [2.23, 6.68, 11.59], [-4.45, 4.46, 11.61], [-2.23, 4.46, 13.16], [2.23, 4.46, 13.16], [0.0, 0.0, 14.74], [-2.23, 2.23, 14.74], [0.0, 4.46, 14.74], [2.23, 2.23, 14.74], [0.0, 6.68, 16.31], [0.0, 2.23, 16.31], [2.23, 2.23, 17.89], [0.0, 4.46, 17.89], [2.23, 6.68, 17.89], [4.46, 4.46, 17.89], [-2.23, 4.46, 19.46], [2.23, 4.46, 19.46], [0.0, 0.0, 21.04], [-2.23, 2.23, 21.04], [0.0, 4.46, 21.04], [2.23, 2.23, 21.04], [0.0, 6.68, 22.62], [0.0, 2.23, 22.62], [-2.22, 6.68, 24.2], [-0.0, 4.45, 24.2], [-2.24, 2.23, 24.2], [-4.45, 4.47, 24.2], [-2.23, 4.46, 25.78], [2.23, 4.46, 25.73], [-0.02, 8.76, 27.45], [2.11, 6.68, 27.32], [0.02, 4.61, 27.45], [-2.11, 6.68, 27.32], [0.0, 2.23, 28.31], [2.68, 5.79, 40.84], [3.57, 4.01, 39.1], [2.68, 5.79, 37.22], [3.57, 4.01, 35.34], [2.68, 5.79, 33.49], [3.61, 3.98, 31.65], [2.63, 5.71, 29.88], [-3.56, 4.9, 40.84], [-2.67, 3.12, 39.1], [-3.56, 4.9, 37.22], [-2.67, 3.12, 35.34], [-3.53, 4.92, 33.47], [-2.76, 3.02, 31.62], [-3.53, 4.82, 29.93], [1.79, 3.12, 40.84], [-1.78, 5.79, 39.1], [1.78, 3.12, 37.22], [-1.78, 5.79, 35.34], [1.78, 3.12, 33.49], [-1.69, 5.9, 31.62], [1.83, 3.2, 29.88], [0.01, 6.68, 40.84], [0.89, 4.9, 39.1], [0.0, 6.68, 37.22], [0.89, 4.9, 35.34], [0.0, 6.68, 33.53], [0.85, 4.93, 31.65], [0.0, 6.68, 29.24], [-0.89, 4.01, 40.84], [0.0, 2.22, 39.1], [-0.89, 4.01, 37.22], [0.0, 2.23, 35.34], [-0.92, 4.0, 33.47], [0.0, 2.23, 31.6], [-0.92, 4.09, 29.93]], "largest_force_eV_per_A": 0.063}, "notes_on_the_results": {"warnings": ["The slab of HfPdSn carries a field, by which its levels are put 0.24 eV higher at the interface than in its middle. The values are less sure for that.", "Alone, the slab of HfPdSn has states deep in its gap, as a face that isn't fully reconstructed does. Its bare levels, the dipole and the work may therefore be far from a real surface's, and so may the line-up where the crystals hardly bond."]}, "run_times": ["structure search with the learned potential PET-MAD and D3 (77 atoms): 136 s on 16 vCPUs (Intel Xeon).", "r²SCAN+rVV10 potentials and edges of a bulk crystal in our DFT code (3 atoms): 12 s on 16 vCPUs (Intel Xeon).", "HSE06 band edges of a bulk crystal in our DFT code (3 atoms): 8 s on 16 vCPUs (AMD EPYC).", "r²SCAN+rVV10 relaxation of a slab in our DFT code, 3 runs (35 to 77 atoms): 25 to 631 s each on 16 vCPUs (AMD EPYC).", "r²SCAN+rVV10 single point of a slab in our DFT code, 3 runs (35 to 77 atoms): 63 to 481 s each on 16 vCPUs (AMD EPYC, Intel Xeon)."]}